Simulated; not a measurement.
{"series": "Pairs of F on a site of O with a defect on a site of Hf in polar orthorhombic HfO2, at the charge -2", "what_changes": "the partner", "about": "These values are gathered from the members' own records, and the series may have further members that aren't given here. A pair of members is compared in the methods that have both. The methods disagree on it if two put it in opposite orders, each by more than any stated margin, and it's otherwise too close to tell if one is within that margin. Signs are counted likewise. A percentage is null where the mean size is within the margin. Agreement between methods doesn't show that they're right.", "quantities": [{"quantity": "the relaxation volume with the Fermi level tied to the valence band's edge, in Å³", "methods_and_checks": ["Plane-wave PAW DFT, from supercells' stresses, with each method on its own lattice. Against measurements, and as a share of their mean size, HSE06 missed the volumes of 12 dopants in Si, Ge, GaAs and diamond by 20% on average, the pressure shifts of 16 levels in Si, Ge, GaAs and InP by 19%, and the traceless dipoles of 6 defects in Si and diamond by 26%, with every clear sign right. Most of those levels' shifts are largely the band's own. No other host was checked, and so no oxide or nitride."], "members": [{"member": "Al on a site of Hf", "HSE06": -2.5, "DD-r²SCAN": -2.5, "r²SCAN": -2.6}, {"member": "La on a site of Hf", "HSE06": 16.3, "DD-r²SCAN": 16.4, "r²SCAN": 16.7}, {"member": "Sc on a site of Hf", "HSE06": 5.2, "DD-r²SCAN": 5.2, "r²SCAN": 5.3}, {"member": "Y on a site of Hf", "HSE06": 11.1, "DD-r²SCAN": 11.1, "r²SCAN": 11.4}], "agreement": {"margin": 0.7, "all methods": {"on_each_member's_sign": {"agree": 4, "disagree": 0}, "on_each_pair's_order": {"agree": 6, "disagree": 0}}, "DD-r²SCAN against HSE06": {"on_each_member's_sign": {"agree": 4, "disagree": 0}, "on_each_pair's_order": {"agree": 6, "disagree": 0}, "mean_difference": 0.025, "mean_absolute_difference_as_percent_of_the_mean_size": 0.3, "mean_absolute_difference_in_changes_between_members_as_percent_of_their_mean_size": 0.5}, "r²SCAN against HSE06": {"on_each_member's_sign": {"agree": 4, "disagree": 0}, "on_each_pair's_order": {"agree": 6, "disagree": 0}, "mean_difference": 0.175, "mean_absolute_difference_as_percent_of_the_mean_size": 2.6, "mean_absolute_difference_in_changes_between_members_as_percent_of_their_mean_size": 2.7}}}]}